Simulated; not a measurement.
{"material": "Fm-3m LaP(100) on Fd-3m Lu₂Ti₂O₇(100)", "family": "junctions of semiconductors and insulators", "design": {"substrate": "Lu2Ti2O7", "film": "LaP", "fit": 1}, "method": "One abrupt interface between two stoichiometric slabs in vacuum, at 0 K, with the film strained to the substrate. Indices are on the axes of each space group's standard setting. Each crystal was relaxed beforehand in r²SCAN+rVV10 in VASP. The learned potential PET-MAD ranked its faces and endings, and with D3 chose the arrangement, and but for magnetic metals and some other magnets set the film's thinning and inner displacements and each slab's far face, which DFT holds as they are. r²SCAN+rVV10 in our DFT code (PAW, 480 eV, dipole correction) relaxed up to 6 Å on each side of the interface, and the same atoms of each slab alone, for up to three pairs of endings. The values are those of the pair with the highest work of separation less the cost of its two cuts, which is the potential's less what the bare slabs gain in DFT. Band edges are those of the unstrained bulk crystals in HSE06, plus any spin–orbit shift from r²SCAN in VASP, lined up by the atoms' potentials in each slab's middle, and followed to the interface along any field there.", "check_against_measurements": {"summary": "The valence offsets were compared with published measurements on 103 pairs, whatever face was measured, and the conduction offsets on 40, many of them derived from measured gaps. They were 0.91 and 0.93 eV off (root mean square). Half of the valence offsets were within 0.38 eV, but 19 missed by over 1 eV, and the worst by 3.9 eV. Sorted afterwards, those with a face that is said to be made neutral by a partly filled plane, or with a warning of a field, did no better than predicting no change, and those with a gap of over 6 eV were about 1.2 eV off. The work and the dipole are unchecked. About a fifth of the library was added after this comparison: most of its magnets, ordered alloys and semimetals, every crystal of over 24 atoms, and those with Pr, Nd or a noble gas.", "properties": {"valence offset": {"bar": "missed, with a mean error in a change of 0.92 eV, against a bar of 0.35 and 1.76 for predicting no change", "least_change_taken_as_resolved": "0.95 eV"}, "conduction offset": {"bar": "missed, with a mean error in a change of 0.70 eV, against a bar of 0.35 and 1.42 for predicting no change", "least_change_taken_as_resolved": "0.95 eV"}}}, "known_limit": "Where our DFT code holds a lanthanide's 4f shell in the core, it uses pslibrary's PAW files with an added f projector. That projector was set by agreement with VASP, so a repeat in VASP isn't wholly independent. Our DFT code often warns that a k-mesh, which is shifted off Γ, lacks the crystal's symmetry. For 107 bulk crystals with that warning, the HSE06 gaps were within 0.1 eV of VASP's. Its effect on the slabs is untested.", "warnings": ["The 4f electrons of Lu are held in the core, as for a trivalent atom, by pslibrary's PAW files with an added f projector that was set by agreement with VASP.", "Nothing tests how far the two crystals would react in time, or whether this interface could be grown. Other faces, endings or oxygen contents can give very different values."], "caution": "Some of these results are doubtful; see the notes after them.", "substrate": {"formula": "Lu2Ti2O7", "space_group": "Fd-3m", "lattice_lengths_A": [9.937, 9.937, 9.937], "face": "(100)", "cells_in_the_ending": 1, "outer_planes_before_relaxing": "O, LuTi at 1.2 Å, O at 2.1 Å, O₄ at 2.5 Å (the cut goes through a plane of O₅, and leaves it partly filled, with O)", "on_the_relaxed_bare_face": "each element's outermost atom lies at a depth of 0.0 Å for O, 1.2 Å for Ti and 1.3 Å for Lu", "hse06_gap_eV": 4.27, "r2scan_rvv10_gap_without_spin_orbit_coupling_eV": 3.05, "spin_orbit_coupling_included": true, "bare_ionisation_energy_eV": 7.16, "bare_electron_affinity_eV": 2.88}, "film": {"formula": "LaP", "space_group": "Fm-3m", "lattice_lengths_A": [6.05, 6.05, 6.05], "face": "(100)", "cells_in_the_ending": 1, "outer_planes_before_relaxing": "LaP, LaP at 3.0 Å", "on_the_relaxed_bare_face": "each element's outermost atom lies at a depth of 0.0 Å for P and 0.0 Å for La", "note": "The lattice lengths are the unstrained crystal's, and the bare levels the strained film's.", "hse06_gap_eV": 0.07, "r2scan_rvv10_gap_without_spin_orbit_coupling_eV": 0.05, "spin_orbit_coupling_included": true, "bare_ionisation_energy_eV": 4.31, "bare_electron_affinity_eV": 4.24}, "fit": "5 cells of LaP(100) on 2 of Lu₂Ti₂O₇(100), with [031] along [001], in 98.7 Å² and 256 atoms; the film is strained by +3.9% and +3.9% in the plane and −0.9% along its normal", "values": {"valence_offset_eV": 2.69, "conduction_offset_eV": -1.51, "work_of_separation_J_per_m2": 0.8, "shortest_distance_across_A": 2.2, "interface_dipole_eV": -0.16, "alignment": "straddling (type I), with the lower conduction edge in LaP and the higher valence edge in LaP"}, "standard_errors": {"work_of_separation_J_per_m2": 0.01, "valence_offset_eV": 0.55, "conduction_offset_eV": 0.55, "interface_dipole_eV": 0.47, "shortest_distance_across_A": 0.03}, "definitions": {"valence_offset_eV": "The film's valence edge less the substrate's.", "conduction_offset_eV": "The film's conduction edge less the substrate's.", "work_of_separation_J_per_m2": "The energy to part the interface into two relaxed slabs, with the film still strained.", "shortest_distance_across_A": "The shortest distance between an atom of the substrate and one of the film.", "interface_dipole_eV": "How far joining raises the film's levels against the substrate's, from where a common vacuum level puts them.", "standard_errors": "Rough allowances for tied endings, a field in a slab, charge in r²SCAN's bands or a semimetal's gap on the k-mesh. They aren't statistical, and leave out the method's own error."}, "search": ["the learned potential PET-MAD, with D3's dispersion, relaxed 30 placings of 2 pairs of endings, and has a work of separation of 0.97 J/m² for this one", "Lu₂Ti₂O₇ ends, before relaxing and in one cell of its face, in O, LuTi at 1.2 Å, O at 2.1 Å, O₄ at 2.5 Å (the cut goes through a plane of O₅, and leaves it partly filled, with O)", "LaP ends, before relaxing and in one cell of its face, in LaP, LaP at 3.0 Å"], "other_endings": ["in the same DFT with Lu₂Ti₂O₇ ending in O₂, LuTi at 1.2 Å, O at 2.1 Å, O₃ at 2.5 Å (the cut goes through a plane of O₅, and leaves it partly filled, with O₂), which ranks 0.12 J/m² behind: valence offset +3.78 eV, conduction offset −0.42 eV, dipole −1.10 eV and work of separation 0.79 J/m², with a bare ionisation energy of 9.18 eV for Lu₂Ti₂O₇ and La–O nearest across (its joined cell's furthest atom, of O, moved 1.50 Å; less sure, for charge in r²SCAN's own bands, a rearranged joined cell, a rearranged bare slab and an unsettled relaxation)", "another pair of endings ties with the first, in this ranking or in the potential's alone, so its values could have come first"], "bonding": "shortest distance across 2.20 Å (La–O, the film's atom first); contacts within 1.17 times their covalent radii and 0.7 Å of both atoms' shortest: La–O 5.1 per nm² at 2.20–2.49 Å, P–Ti 2.0 per nm² at 2.55–2.68 Å, P–Lu 3.0 per nm² at 2.93–3.24 Å, La–Lu 1.0 per nm² at 3.70 Å", "structure": {"cell_A": [[7.027, 7.027, 0.0], [-7.027, 7.027, 0.0], [0.0, 0.0, 57.6]], "symbols": "O Lu Ti O O O O O O Lu Lu Ti Ti O O O O O O O Lu Lu Ti Ti O O O O O O O Lu Lu Ti Ti O O O O O O O Lu Lu Ti Ti O O O O O O O Lu Lu Ti Ti O O O O O O O Lu Lu Ti Ti O O O O O O O Lu Lu Ti Ti O O O O O O Lu Ti O O Lu Ti O O O O O O Lu Lu Ti Ti O O O O O O O Lu Lu Ti Ti O O O O O O O Lu Lu Ti Ti O O O O O O O Lu Lu Ti Ti O O O O O O O Lu Lu Ti Ti O O O O O O O Lu Lu Ti Ti O O O O O O O Lu Lu Ti Ti O O O O O O Lu Ti O La P La P La P La P La P La P La P La P La P La P La P La P La P La P La P La P La P La P La P La P La P La P La P La P La P La P La P La P La P La P La P La P La P La P La P La P La P La P La P La P", "substrate_atoms": 176, "positions_from_the_learned_potential_A": [[-1.7, 9.26, 6.73], [-1.48, 7.52, 8.04], [-1.8, 10.59, 7.92], [3.63, 4.05, 8.59], [-3.3, 7.26, 8.97], [-0.82, 12.19, 8.35], [1.24, 2.65, 9.02], [-1.57, 9.37, 9.25], [0.02, 0.21, 9.53], [-3.86, 9.19, 9.81], [3.47, 5.58, 10.26], [-0.1, 5.45, 10.14], [0.15, 2.04, 10.27], [-0.01, 3.74, 11.19], [3.5, 3.65, 11.4], [1.49, 5.78, 11.13], [-1.31, 8.55, 11.6], [1.59, 1.59, 11.42], [5.48, 5.72, 11.17], [-3.52, 6.97, 12.08], [1.81, 3.49, 12.75], [-1.76, 10.51, 12.66], [-1.72, 7.15, 12.68], [-5.26, 7.06, 12.68], [0.0, 0.0, 13.52], [0.0, 3.51, 13.93], [-4.98, 8.49, 13.93], [4.98, 5.56, 13.93], [2.05, 5.56, 13.93], [-2.05, 8.49, 13.93], [3.51, 3.51, 14.34], [0.0, 5.27, 15.17], [0.0, 1.76, 15.17], [-3.51, 8.78, 15.17], [3.51, 5.27, 15.17], [-3.51, 7.03, 16.01], [0.0, 0.0, 16.42], [-2.05, 9.07, 16.42], [2.05, 4.98, 16.42], [-2.05, 12.01, 16.42], [-4.98, 9.07, 16.42], [-0.0, 3.51, 16.82], [-1.76, 7.03, 17.66], [-5.27, 7.03, 17.66], [1.76, 3.51, 17.66], [-1.76, 10.54, 17.66], [3.51, 3.51, 18.49], [-3.51, 7.03, 18.9], [-1.47, 12.01, 18.9], [1.47, 2.05, 18.9], [-1.47, 9.07, 18.9], [1.47, 4.98, 18.9], [0.0, 14.05, 19.31], [-3.51, 8.78, 20.14], [3.51, 5.27, 20.14], [0.0, 5.27, 20.14], [0.0, 1.76, 20.14], [-0.0, 3.51, 20.97], [3.51, 3.51, 21.38], [1.47, 5.56, 21.38], [-1.47, 8.49, 21.38], [-5.56, 8.49, 21.38], [5.56, 5.56, 21.38], [-3.51, 7.03, 21.79], [1.74, 3.49, 22.59], [-1.7, 10.6, 22.62], [-1.77, 7.03, 22.55], [-5.25, 6.88, 22.64], [-0.02, 0.05, 23.19], [-0.01, 3.44, 23.85], [-5.05, 8.43, 23.98], [5.0, 5.53, 23.96], [2.05, 5.54, 23.82], [-1.96, 8.45, 24.03], [-3.53, 10.44, 24.14], [0.0, 5.33, 24.98], [-0.07, 1.51, 24.87], [-3.58, 8.67, 24.96], [3.57, 5.09, 25.11], [-3.38, 6.94, 25.74], [-6.74, 6.91, 26.06], [1.79, 4.57, 26.16], [-2.37, 11.57, 26.41], [-4.3, 9.02, 26.67], [-0.11, 2.61, 26.88], [1.94, 6.35, 27.52], [1.53, 3.16, 27.39], [1.78, 4.48, 28.6], [-1.7, 2.23, 6.73], [5.54, 7.52, 8.04], [-1.8, 3.57, 7.92], [-3.4, 4.05, 8.59], [3.73, 7.26, 8.97], [-0.82, 5.16, 8.35], [1.24, 9.67, 9.02], [-1.57, 2.34, 9.25], [0.02, 7.24, 9.53], [3.16, 9.19, 9.81], [-3.56, 5.58, 10.26], [-0.1, 12.48, 10.14], [0.15, 9.06, 10.27], [-0.01, 10.76, 11.19], [-3.53, 3.65, 11.4], [-5.54, 5.78, 11.13], [-1.31, 1.52, 11.6], [1.59, 8.62, 11.42], [-1.55, 5.72, 11.17], [3.51, 6.97, 12.08], [1.81, 10.52, 12.75], [-1.76, 3.48, 12.66], [5.3, 7.15, 12.68], [1.77, 7.06, 12.68], [-0.0, 7.03, 13.52], [-0.0, 10.54, 13.93], [2.05, 8.49, 13.93], [-2.05, 5.56, 13.93], [-4.98, 5.56, 13.93], [4.98, 8.49, 13.93], [3.51, 10.54, 14.34], [-0.0, 12.3, 15.17], [-0.0, 8.78, 15.17], [3.51, 8.78, 15.17], [-3.51, 5.27, 15.17], [3.51, 7.03, 16.01], [-0.0, 7.03, 16.42], [4.98, 9.07, 16.42], [2.05, 12.01, 16.42], [-2.05, 4.98, 16.42], [2.05, 9.07, 16.42], [-0.0, 10.54, 16.82], [5.27, 7.03, 17.66], [1.76, 7.03, 17.66], [1.76, 10.54, 17.66], [-1.76, 3.51, 17.66], [3.51, 10.54, 18.49], [3.51, 7.03, 18.9], [-1.47, 4.98, 18.9], [1.47, 9.07, 18.9], [-1.47, 2.05, 18.9], [1.47, 12.01, 18.9], [-0.0, 7.03, 19.31], [3.51, 8.78, 20.14], [-3.51, 5.27, 20.14], [-0.0, 12.3, 20.14], [-0.0, 8.78, 20.14], [-0.0, 10.54, 20.97], [3.51, 10.54, 21.38], [1.47, 12.59, 21.38], [5.56, 8.49, 21.38], [1.47, 8.49, 21.38], [-1.47, 5.56, 21.38], [3.51, 7.03, 21.79], [1.8, 10.64, 22.76], [-1.72, 3.56, 22.55], [5.27, 6.98, 22.61], [1.78, 6.96, 22.58], [0.0, 7.01, 23.35], [-0.01, 10.58, 23.98], [1.97, 8.5, 24.07], [-1.94, 5.52, 23.83], [-4.75, 5.57, 23.8], [4.93, 8.29, 24.17], [3.6, 10.44, 24.22], [-0.41, 11.95, 25.72], [0.0, 8.58, 25.0], [3.41, 8.66, 25.19], [-3.2, 5.09, 25.15], [3.31, 6.92, 25.91], [0.33, 6.95, 26.33], [-4.75, 4.86, 26.31], [-1.87, 4.61, 26.36], [3.23, 9.46, 26.94], [0.35, 9.91, 26.66], [-5.05, 6.85, 27.2], [1.67, 10.75, 27.55], [0.47, 12.21, 27.93], [4.32, 7.2, 50.8], [0.1, 12.82, 50.87], [0.1, 12.82, 47.92], [4.32, 7.19, 47.93], [4.31, 7.2, 44.95], [0.09, 12.82, 44.95], [0.09, 12.82, 41.95], [4.31, 7.2, 41.95], [4.31, 7.2, 38.95], [0.09, 12.82, 38.95], [0.09, 12.82, 35.96], [4.31, 7.2, 35.96], [4.35, 7.33, 32.95], [0.08, 12.85, 32.98], [-0.15, 12.84, 29.96], [4.01, 7.12, 29.81], [-4.11, 4.39, 50.8], [-1.3, 2.98, 50.87], [-1.31, 2.99, 47.92], [-4.12, 4.38, 47.93], [-4.12, 4.39, 44.95], [-1.31, 2.98, 44.95], [-1.31, 2.98, 41.95], [-4.12, 4.39, 41.95], [-4.12, 4.39, 38.95], [-1.31, 2.98, 38.95], [-1.31, 2.98, 35.96], [-4.12, 4.39, 35.96], [-4.04, 4.41, 32.94], [-1.33, 2.97, 33.0], [-1.96, 3.18, 28.21], [-4.22, 4.37, 29.78], [0.1, 5.8, 50.8], [2.91, 4.39, 50.87], [2.91, 4.39, 47.92], [0.1, 5.79, 47.93], [0.09, 5.79, 44.95], [2.9, 4.39, 44.95], [2.9, 4.39, 41.95], [0.09, 5.79, 41.95], [0.09, 5.79, 38.95], [2.9, 4.39, 38.95], [2.9, 4.39, 35.96], [0.09, 5.79, 35.96], [0.06, 5.67, 32.92], [2.84, 4.34, 33.1], [3.16, 4.31, 30.29], [0.05, 6.21, 30.05], [-1.3, 10.01, 50.8], [1.51, 8.61, 50.87], [1.51, 8.61, 47.92], [-1.31, 10.0, 47.93], [-1.31, 10.01, 44.95], [1.5, 8.61, 44.95], [1.5, 8.61, 41.95], [-1.31, 10.01, 41.95], [-1.31, 10.01, 38.95], [1.5, 8.61, 38.95], [1.5, 8.61, 35.96], [-1.31, 10.01, 35.96], [-1.26, 10.04, 33.07], [1.56, 8.67, 33.09], [1.46, 8.63, 30.31], [-1.26, 9.98, 30.19], [1.51, 1.58, 50.8], [-2.71, 7.2, 50.87], [-2.71, 7.2, 47.92], [1.5, 1.57, 47.93], [1.5, 1.58, 44.95], [-2.72, 7.2, 44.95], [-2.72, 7.2, 41.95], [1.5, 1.58, 41.95], [1.5, 1.58, 38.95], [-2.72, 7.2, 38.95], [-2.72, 7.2, 35.96], [1.5, 1.58, 35.96], [1.42, 1.56, 32.92], [-2.76, 7.18, 32.98], [-2.55, 7.33, 30.1], [-5.38, 8.4, 29.62]], "relaxed_positions_A": [[-1.7, 9.26, 6.73], [-1.48, 7.52, 8.04], [-1.8, 10.59, 7.92], [3.63, 4.05, 8.59], [-3.3, 7.26, 8.97], [-0.82, 12.19, 8.35], [1.24, 2.65, 9.02], [-1.57, 9.37, 9.25], [0.02, 0.21, 9.53], [-3.86, 9.19, 9.81], [3.47, 5.58, 10.26], [-0.1, 5.45, 10.14], [0.15, 2.04, 10.27], [-0.01, 3.74, 11.19], [3.5, 3.65, 11.4], [1.49, 5.78, 11.13], [-1.31, 8.55, 11.6], [1.59, 1.59, 11.42], [5.48, 5.72, 11.17], [-3.52, 6.97, 12.08], [1.81, 3.49, 12.75], [-1.76, 10.51, 12.66], [-1.72, 7.15, 12.68], [-5.26, 7.06, 12.68], [0.0, 0.0, 13.52], [0.0, 3.51, 13.93], [-4.98, 8.49, 13.93], [4.98, 5.56, 13.93], [2.05, 5.56, 13.93], [-2.05, 8.49, 13.93], [3.51, 3.51, 14.34], [0.0, 5.27, 15.17], [0.0, 1.76, 15.17], [-3.51, 8.78, 15.17], [3.51, 5.27, 15.17], [-3.51, 7.03, 16.01], [0.0, 0.0, 16.42], [-2.05, 9.07, 16.42], [2.05, 4.98, 16.42], [-2.05, 12.01, 16.42], [-4.98, 9.07, 16.42], [0.0, 3.51, 16.82], [-1.76, 7.03, 17.66], [-5.27, 7.03, 17.66], [1.76, 3.51, 17.66], [-1.76, 10.54, 17.66], [3.51, 3.51, 18.49], [-3.51, 7.03, 18.9], [-1.47, 12.01, 18.9], [1.47, 2.05, 18.9], [-1.47, 9.07, 18.9], [1.47, 4.98, 18.9], [0.0, 14.05, 19.31], [-3.51, 8.78, 20.14], [3.51, 5.27, 20.14], [0.0, 5.27, 20.14], [0.0, 1.76, 20.14], [0.0, 3.51, 20.97], [3.51, 3.51, 21.38], [1.47, 5.56, 21.38], [-1.47, 8.49, 21.38], [-5.56, 8.49, 21.38], [5.56, 5.56, 21.38], [-3.51, 7.03, 21.79], [1.74, 3.49, 22.58], [-1.71, 10.63, 22.63], [-1.77, 7.04, 22.57], [-5.25, 6.87, 22.65], [-0.02, 0.07, 23.16], [-0.01, 3.44, 23.82], [-5.05, 8.44, 23.94], [5.0, 5.51, 23.95], [2.02, 5.52, 23.8], [-1.95, 8.46, 24.01], [-3.53, 10.44, 24.08], [0.02, 5.31, 24.97], [-0.05, 1.53, 24.85], [-3.58, 8.68, 24.94], [3.54, 5.06, 25.14], [-3.39, 6.94, 25.69], [-6.71, 6.88, 25.95], [1.79, 4.58, 26.13], [-2.35, 11.51, 26.36], [-4.39, 9.0, 26.59], [-0.15, 2.6, 26.84], [1.9, 6.35, 27.46], [1.48, 3.09, 27.45], [1.75, 4.52, 28.55], [-1.7, 2.23, 6.73], [5.54, 7.52, 8.04], [-1.8, 3.57, 7.92], [-3.4, 4.05, 8.59], [3.73, 7.26, 8.97], [-0.82, 5.16, 8.35], [1.24, 9.67, 9.02], [-1.57, 2.34, 9.25], [0.02, 7.24, 9.53], [3.16, 9.19, 9.81], [-3.56, 5.58, 10.26], [-0.1, 12.48, 10.14], [0.15, 9.06, 10.27], [-0.01, 10.76, 11.19], [-3.53, 3.65, 11.4], [-5.54, 5.78, 11.13], [-1.31, 1.52, 11.6], [1.59, 8.62, 11.42], [-1.55, 5.72, 11.17], [3.51, 6.97, 12.08], [1.81, 10.52, 12.75], [-1.76, 3.48, 12.66], [5.3, 7.15, 12.68], [1.77, 7.06, 12.68], [0.0, 7.03, 13.52], [0.0, 10.54, 13.93], [2.05, 8.49, 13.93], [-2.05, 5.56, 13.93], [-4.98, 5.56, 13.93], [4.98, 8.49, 13.93], [3.51, 10.54, 14.34], [0.0, 12.3, 15.17], [0.0, 8.78, 15.17], [3.51, 8.78, 15.17], [-3.51, 5.27, 15.17], [3.51, 7.03, 16.01], [0.0, 7.03, 16.42], [4.98, 9.07, 16.42], [2.05, 12.01, 16.42], [-2.05, 4.98, 16.42], [2.05, 9.07, 16.42], [0.0, 10.54, 16.82], [5.27, 7.03, 17.66], [1.76, 7.03, 17.66], [1.76, 10.54, 17.66], [-1.76, 3.51, 17.66], [3.51, 10.54, 18.49], [3.51, 7.03, 18.9], [-1.47, 4.98, 18.9], [1.47, 9.07, 18.9], [-1.47, 2.05, 18.9], [1.47, 12.01, 18.9], [0.0, 7.03, 19.31], [3.51, 8.78, 20.14], [-3.51, 5.27, 20.14], [0.0, 12.3, 20.14], [0.0, 8.78, 20.14], [0.0, 10.54, 20.97], [3.51, 10.54, 21.38], [1.47, 12.59, 21.38], [5.56, 8.49, 21.38], [1.47, 8.49, 21.38], [-1.47, 5.56, 21.38], [3.51, 7.03, 21.79], [1.81, 10.65, 22.77], [-1.72, 3.58, 22.55], [5.26, 6.97, 22.65], [1.79, 6.96, 22.6], [0.01, 7.01, 23.34], [-0.01, 10.58, 23.95], [1.98, 8.51, 24.05], [-1.92, 5.5, 23.81], [-4.76, 5.54, 23.78], [4.96, 8.29, 24.18], [3.62, 10.43, 24.19], [-0.4, 11.93, 25.69], [0.01, 8.59, 24.96], [3.42, 8.66, 25.18], [-3.16, 5.08, 25.16], [3.3, 6.9, 25.88], [0.35, 6.96, 26.25], [-4.71, 4.87, 26.3], [-1.83, 4.63, 26.31], [3.21, 9.46, 26.91], [0.35, 9.93, 26.6], [-5.07, 6.84, 27.13], [1.66, 10.76, 27.53], [0.46, 12.22, 27.86], [4.28, 7.24, 50.84], [0.06, 12.86, 50.92], [0.06, 12.86, 47.97], [4.27, 7.23, 47.98], [4.27, 7.23, 45.0], [0.05, 12.86, 45.0], [0.05, 12.86, 42.0], [4.27, 7.23, 42.0], [4.27, 7.23, 39.0], [0.05, 12.86, 39.0], [0.05, 12.86, 36.01], [4.27, 7.23, 36.01], [4.32, 7.34, 32.98], [0.05, 12.89, 32.99], [-0.14, 12.83, 29.94], [4.02, 7.16, 29.77], [-4.15, 4.43, 50.84], [-1.35, 3.02, 50.92], [-1.35, 3.02, 47.97], [-4.16, 4.42, 47.98], [-4.16, 4.42, 45.0], [-1.35, 3.02, 45.0], [-1.35, 3.02, 42.0], [-4.16, 4.42, 42.0], [-4.16, 4.42, 39.0], [-1.35, 3.02, 39.0], [-1.35, 3.02, 36.01], [-4.16, 4.42, 36.01], [-4.11, 4.43, 32.98], [-1.36, 2.99, 33.05], [-1.97, 3.1, 28.28], [-4.28, 4.36, 29.75], [0.06, 5.83, 50.84], [2.87, 4.42, 50.92], [2.87, 4.43, 47.97], [0.06, 5.82, 47.98], [0.05, 5.83, 45.0], [2.86, 4.42, 45.0], [2.86, 4.42, 42.0], [0.05, 5.83, 42.0], [0.05, 5.83, 39.0], [2.86, 4.42, 39.0], [2.86, 4.42, 36.01], [0.05, 5.83, 36.01], [0.02, 5.73, 32.97], [2.81, 4.37, 33.13], [3.07, 4.38, 30.3], [0.01, 6.2, 30.08], [-1.34, 10.05, 50.84], [1.46, 8.64, 50.92], [1.46, 8.64, 47.97], [-1.35, 10.04, 47.98], [-1.35, 10.05, 45.0], [1.46, 8.64, 45.0], [1.46, 8.64, 42.0], [-1.35, 10.05, 42.0], [-1.35, 10.05, 39.0], [1.46, 8.64, 39.0], [1.46, 8.64, 36.01], [-1.35, 10.05, 36.01], [-1.33, 10.07, 33.1], [1.51, 8.67, 33.1], [1.41, 8.64, 30.32], [-1.31, 10.01, 30.2], [1.47, 1.62, 50.84], [-2.75, 7.23, 50.92], [-2.75, 7.24, 47.97], [1.46, 1.6, 47.98], [1.46, 1.61, 45.0], [-2.76, 7.23, 45.0], [-2.76, 7.23, 42.0], [1.46, 1.61, 42.0], [1.46, 1.61, 39.0], [-2.76, 7.23, 39.0], [-2.76, 7.23, 36.01], [1.46, 1.61, 36.01], [1.38, 1.61, 32.98], [-2.81, 7.21, 32.98], [-2.59, 7.35, 30.1], [-5.41, 8.46, 29.55]], "largest_force_eV_per_A": 0.06}, "notes_on_the_results": {"warnings": ["Lu₂Ti₂O₇'s bare levels, and so the dipole, are those of its partly filled plane, and may be far from a real surface's. So may the line-up, where the crystals hardly bond.", "In the slab of LaP, the elements' potentials have shifted from the bulk's by amounts that differ by 0.27 eV, and their mean places its edges.", "r²SCAN all but closes LaP's gap, so its edges are less sure.", "The joined cell has rearranged, moving an atom of O in Lu₂Ti₂O₇ by 1.4 Å and an atom of La in LaP by 1.8 Å, and another search could end elsewhere.", "The crystals have begun to react or mix, and the values include that. These atoms have lost at least half of their shortest bonds to their own crystal, and are bonded to the other: 1 La of LaP (from P to O)."]}, "run_times": ["structure search with the learned potential PET-MAD and D3 (256 atoms): 797 s on 16 vCPUs (AMD EPYC).", "r²SCAN+rVV10 potentials and edges of a bulk crystal in our DFT code (22 atoms): 30 s on 16 vCPUs (AMD EPYC).", "HSE06 band edges of a bulk crystal in our DFT code (22 atoms): 35 s on 60 vCPUs (AMD EPYC).", "r²SCAN+rVV10 potentials and edges of a bulk crystal in our DFT code (2 atoms): 5 s on 16 vCPUs (AMD EPYC).", "HSE06 band edges of a bulk crystal in our DFT code (2 atoms): 6 s on 16 vCPUs (AMD EPYC).", "r²SCAN+rVV10 relaxation of a slab in our DFT code, 8 runs (176 to 256 atoms): 2,246 to 21,437 s each on 16 vCPUs (Intel Xeon).", "r²SCAN+rVV10 single point of a slab in our DFT code, 4 runs (176 to 256 atoms): 339 to 5,440 s each on 16 vCPUs (AMD EPYC, Intel Xeon).", "r²SCAN+rVV10 relaxation of a slab in our DFT code (80 atoms): 61 s on 16 vCPUs (Intel Xeon).", "r²SCAN+rVV10 single point of a slab in our DFT code (80 atoms): 28 s on 16 vCPUs (Intel Xeon)."]}